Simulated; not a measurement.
{"material": "I4/mmm MoSi₂(110) on P6₃mc ZnS(0001)A [4H polytype]", "family": "metals on semiconductors and insulators", "design": {"substrate": "ZnS P6_3mc", "film": "MoSi2", "fit": 1}, "method": "One abrupt interface between two stoichiometric slabs in vacuum, at 0 K, with the film strained to the substrate. Indices are on the axes of each space group's standard setting. Each crystal was relaxed beforehand in r²SCAN+rVV10 in VASP. The learned potential PET-MAD ranked its faces and endings, and with D3 chose the arrangement, and but for magnetic metals and some other magnets set the film's thinning and inner displacements and each slab's far face, which DFT holds as they are. r²SCAN+rVV10 in our DFT code (PAW, 480 eV, dipole correction) relaxed up to 6 Å on each side of the interface, and the same atoms of each slab alone, for up to three pairs of endings. The values are those of the pair with the highest work of separation less the cost of its two cuts, which is the potential's less what the bare slabs gain in DFT. Band edges are those of the unstrained bulk crystals in HSE06, plus any spin–orbit shift from r²SCAN in VASP, lined up by the atoms' potentials in each slab's middle, and followed to the interface along any field there.", "check_against_measurements": {"summary": "The barriers were compared with published measurements on 249 pairs, whatever face was measured and with a pair's two barriers related by its measured gap, and were 0.45 eV off for electrons and 0.53 for holes (root mean square), with the largest misses on wide gaps. Their differences between two substrates under one metal beat predicting none, though for electrons only narrowly without the gaps of over 5 eV, but those between two metals on one substrate didn't: they were 0.44 eV off against 0.38, though 70% of those measured at 0.2 eV or more had the right sign. The works were compared with those of 62 pairs, mostly from liquid drops on ceramics or glass and then raised by 28% (the median by which the solid metals' calculated surface energies exceed their liquids' measured surface tensions), and were 0.76 J/m² too high on average, most of all on nitrides, SiC and diamond, and their differences were worse than predicting none (1.04 against 0.54 J/m²). The dipole is unchecked. Where two metals' barriers were calculated to differ by 0.65 eV or more, the measured difference was typically a third of that, so a ranking of metals is the calculation's, and may not hold in real contacts. The 25 electron barriers that were calculated at 0.6 eV or less, with 1.5 eV or more for holes, were 0.5 eV too low on average. About a fifth of the library was added after this comparison: most of its magnets, ordered alloys and semimetals, every crystal of over 24 atoms, and those with Pr, Nd or a noble gas. Eleven electron barriers with those metals, seven of them Cr's, were then 0.77 eV off, or 0.43 without Cr on BN, which was 2.2 eV too low. Three more were stopped unfinished.", "properties": {"electron barrier": {"bar": "missed, with an error in a change of substrate of 0.63 eV, against a bar of 0.40 and 1.31 for predicting no change", "least_change_taken_as_resolved": "0.65 eV"}, "hole barrier": {"bar": "missed, with an error in a change of substrate of 0.80 eV, against a bar of 0.40 and 1.71 for predicting no change", "least_change_taken_as_resolved": "0.8 eV"}}, "failed": {"a barrier's change between two metals on one substrate": "an error of 0.44 eV, against a bar of 0.40 and 0.38 for predicting no change", "work of separation": "an error in a change of 1.04 J/m², against a bar of 0.45 and 0.54 for predicting no change"}}, "warnings": ["Nothing tests how far the two crystals would react in time, or whether this interface could be grown. Other faces, endings or oxygen contents can give very different values."], "caution": "Some of these results are doubtful; see the notes after them.", "substrate": {"formula": "ZnS", "space_group": "P6_3mc", "lattice_lengths_A": [3.796, 3.796, 12.425], "face": "(0001)A", "cells_in_the_ending": 4, "outer_planes_before_relaxing": "S, Zn₄ at 2.3 Å", "on_the_relaxed_bare_face": "each element's outermost atom lies at a depth of 0.0 Å for S and 1.4 Å for Zn", "hse06_gap_eV": 3.44, "r2scan_rvv10_gap_without_spin_orbit_coupling_eV": 2.73, "spin_orbit_coupling_included": true, "bare_ionisation_energy_eV": 6.93, "bare_electron_affinity_eV": 3.49}, "film": {"formula": "MoSi2", "space_group": "I4/mmm", "lattice_lengths_A": [3.198, 3.198, 7.817], "face": "(110)", "cells_in_the_ending": 1, "outer_planes_before_relaxing": "MoSi₂, MoSi₂ at 2.3 Å", "on_the_relaxed_bare_face": "each element's outermost atom lies at a depth of 0.0 Å for Si and 0.1 Å for Mo", "note": "The lattice lengths are the unstrained crystal's, and the bare levels the strained film's.", "bare_work_function_eV": 4.13}, "fit": "3 cells of MoSi₂(110) on 4 of ZnS(0001)A, with [3-3-1] along [11-20], in 49.9 Å² and 118 atoms; the film is strained by −2.9% and −3.1% in the plane and +0.7% along its normal", "values": {"electron_barrier_eV": 2.24, "hole_barrier_eV": 1.2, "work_of_separation_J_per_m2": 1.28, "shortest_distance_across_A": 2.18, "interface_dipole_eV": -1.61}, "standard_errors": {"work_of_separation_J_per_m2": 0.01, "electron_barrier_eV": 0.04, "hole_barrier_eV": 0.04, "interface_dipole_eV": 0.02}, "definitions": {"electron_barrier_eV": "The substrate's conduction edge less the Fermi level.", "hole_barrier_eV": "The Fermi level less the substrate's valence edge.", "work_of_separation_J_per_m2": "The energy to part the interface into two relaxed slabs, with the film still strained.", "shortest_distance_across_A": "The shortest distance between an atom of the substrate and one of the film.", "interface_dipole_eV": "How far joining raises the film's levels against the substrate's, from where a common vacuum level puts them.", "standard_errors": "Rough allowances for tied endings, a field in a slab, charge in r²SCAN's bands or a semimetal's gap on the k-mesh. They aren't statistical, and leave out the method's own error."}, "search": ["the learned potential PET-MAD, with D3's dispersion, relaxed 32 placings of 2 pairs of endings, and has a work of separation of 1.45 J/m² for this one", "ZnS(0001)A is made neutral by a partly filled outer plane, and ends, before relaxing and in 4 cells of its face, in S, Zn₄ at 2.3 Å", "MoSi₂ ends, before relaxing and in one cell of its face, in MoSi₂, MoSi₂ at 2.3 Å", "this ZnS is the 4H polytype, with four planes of anions to a repeat"], "other_endings": ["in the same DFT with ZnS ending in another arrangement of the same planes, which ranks 0.04 J/m² behind: electron barrier 2.17 eV, hole barrier 1.27 eV, dipole −1.56 eV and work of separation 1.29 J/m², with a bare ionisation energy of 6.96 eV for ZnS and Si–S nearest across (its joined cell's furthest atom, of S, moved 1.53 Å; less sure, for a rearranged joined cell and a rearranged bare slab)", "another pair of endings ties with the first, in this ranking or in the potential's alone, so its values could have come first"], "bonding": "shortest distance across 2.18 Å (Si–S, the film's atom first); contacts within 1.17 times their covalent radii and 0.7 Å of both atoms' shortest: Si–S 4.0 per nm² at 2.18–2.19 Å, Mo–S 4.0 per nm² at 2.58–2.69 Å, Mo–Zn 6.0 per nm² at 2.81–3.07 Å", "structure": {"cell_A": [[7.592, 0.0, 0.0], [-3.796, 6.575, 0.0], [0.0, 0.0, 50.4]], "symbols": "S S S Zn Zn Zn Zn S S S S Zn Zn Zn Zn S S S S Zn Zn Zn Zn S S S S Zn Zn Zn Zn S S S S Zn Zn Zn Zn S S S S Zn Zn Zn Zn S S S S Zn Zn Zn Zn S S S S Zn Zn Zn Zn S Mo Si Si Mo Si Si Mo Si Si Mo Si Si Mo Si Si Mo Si Si Mo Si Si Mo Si Si Mo Si Si Mo Si Si Mo Si Si Mo Si Si Mo Si Si Mo Si Si Mo Si Si Mo Si Si Mo Si Si Mo Si Si", "substrate_atoms": 64, "positions_from_the_learned_potential_A": [[1.86, 5.5, 6.76], [3.79, 2.16, 6.76], [-1.86, 5.51, 6.76], [3.79, 6.14, 7.69], [5.31, 3.52, 7.69], [3.8, 0.01, 7.64], [2.28, 3.52, 7.69], [-0.0, 0.02, 9.96], [-1.89, 3.28, 9.96], [3.8, 0.0, 9.98], [1.88, 3.28, 9.96], [5.68, 1.09, 10.74], [3.79, 4.39, 10.75], [1.91, 1.09, 10.74], [-0.0, 4.41, 10.74], [5.69, 1.1, 13.07], [3.8, 4.38, 13.07], [1.9, 1.1, 13.07], [0.0, 4.38, 13.07], [0.0, 0.0, 13.85], [-1.9, 3.29, 13.85], [0.0, 6.57, 13.85], [1.9, 3.29, 13.85], [0.0, 0.0, 16.18], [-1.9, 3.29, 16.18], [0.0, 6.57, 16.18], [1.9, 3.29, 16.18], [1.9, 5.48, 16.96], [3.8, 2.19, 16.96], [-1.9, 5.48, 16.96], [0.0, 2.19, 16.96], [1.9, 5.48, 19.29], [3.8, 2.19, 19.29], [-1.9, 5.48, 19.29], [0.0, 2.19, 19.29], [0.0, 0.0, 20.07], [-1.9, 3.29, 20.07], [0.0, 6.57, 20.07], [1.9, 3.29, 20.07], [0.0, 0.0, 22.39], [-1.9, 3.29, 22.39], [0.0, 6.57, 22.39], [1.9, 3.29, 22.39], [5.69, 1.1, 23.17], [3.8, 4.38, 23.17], [1.9, 1.1, 23.17], [0.0, 4.38, 23.17], [5.7, 1.11, 25.51], [3.77, 4.34, 25.44], [1.9, 1.07, 25.51], [0.03, 4.42, 25.51], [3.79, 6.51, 26.22], [-1.9, 3.34, 26.23], [3.82, 0.03, 26.37], [1.9, 3.26, 26.28], [3.72, 6.36, 28.52], [-1.93, 3.45, 28.55], [3.83, 0.09, 28.72], [1.9, 3.21, 28.62], [1.64, 5.27, 29.75], [3.85, 2.29, 29.65], [-1.88, 5.64, 29.56], [-0.06, 2.08, 28.72], [6.54, 1.44, 30.81], [-0.99, 5.75, 43.54], [5.33, 3.54, 43.64], [4.08, 1.38, 43.64], [0.91, 4.65, 41.33], [3.44, 0.27, 41.37], [-1.62, 4.65, 41.37], [-0.99, 5.75, 39.09], [5.34, 3.55, 39.08], [4.07, 1.37, 39.09], [0.91, 4.66, 36.84], [3.43, 0.27, 36.81], [-1.63, 4.66, 36.82], [-0.99, 5.75, 34.56], [5.33, 3.57, 34.51], [4.07, 1.37, 34.51], [0.94, 4.66, 32.39], [3.4, 0.25, 32.21], [-1.6, 4.71, 32.08], [2.81, 3.56, 43.54], [1.54, 1.35, 43.64], [4.08, 5.76, 43.64], [4.7, 2.46, 41.33], [3.44, 4.65, 41.37], [2.17, 2.46, 41.37], [2.8, 3.56, 39.09], [1.54, 1.36, 39.08], [4.07, 5.76, 39.09], [4.7, 2.46, 36.82], [3.44, 4.65, 36.81], [2.18, 2.46, 36.81], [2.81, 3.56, 34.56], [1.55, 1.36, 34.49], [4.08, 5.75, 34.5], [4.73, 2.43, 32.32], [3.46, 4.6, 32.18], [2.22, 2.49, 32.15], [6.61, 1.36, 43.54], [1.54, 5.73, 43.64], [0.29, 3.57, 43.64], [0.91, 0.27, 41.33], [-0.36, 2.46, 41.37], [5.97, 0.27, 41.37], [6.6, 1.37, 39.09], [1.54, 5.74, 39.08], [0.27, 3.56, 39.09], [0.91, 0.27, 36.82], [-0.36, 2.46, 36.85], [5.97, 0.28, 36.84], [6.61, 1.37, 34.58], [1.53, 5.73, 34.62], [0.29, 3.58, 34.64], [0.88, 0.28, 32.31], [-0.28, 2.6, 32.48], [5.91, 0.15, 32.47]], "relaxed_positions_A": [[1.86, 5.5, 6.76], [3.79, 2.16, 6.76], [-1.86, 5.51, 6.76], [3.79, 6.14, 7.69], [5.31, 3.52, 7.69], [3.8, 0.01, 7.64], [2.28, 3.52, 7.69], [-0.0, 0.02, 9.96], [-1.89, 3.28, 9.96], [3.8, 0.0, 9.98], [1.88, 3.28, 9.96], [5.68, 1.09, 10.74], [3.79, 4.39, 10.75], [1.91, 1.09, 10.74], [-0.0, 4.41, 10.74], [5.69, 1.1, 13.07], [3.8, 4.38, 13.07], [1.9, 1.1, 13.07], [0.0, 4.38, 13.07], [0.0, 0.0, 13.85], [-1.9, 3.29, 13.85], [0.0, 6.57, 13.85], [1.9, 3.29, 13.85], [0.0, 0.0, 16.18], [-1.9, 3.29, 16.18], [0.0, 6.57, 16.18], [1.9, 3.29, 16.18], [1.9, 5.48, 16.96], [3.8, 2.19, 16.96], [-1.9, 5.48, 16.96], [0.0, 2.19, 16.96], [1.9, 5.48, 19.29], [3.8, 2.19, 19.29], [-1.9, 5.48, 19.29], [0.0, 2.19, 19.29], [0.0, 0.0, 20.07], [-1.9, 3.29, 20.07], [0.0, 6.57, 20.07], [1.9, 3.29, 20.07], [0.0, 0.0, 22.39], [-1.9, 3.29, 22.39], [0.0, 6.57, 22.39], [1.9, 3.29, 22.39], [5.69, 1.1, 23.17], [3.8, 4.38, 23.17], [1.9, 1.1, 23.17], [0.0, 4.38, 23.17], [5.67, 1.14, 25.51], [3.76, 4.34, 25.44], [1.89, 1.09, 25.5], [0.0, 4.43, 25.52], [3.77, 6.53, 26.16], [-1.92, 3.36, 26.26], [3.79, 0.04, 26.36], [1.89, 3.28, 26.29], [3.62, 6.41, 28.43], [-1.97, 3.52, 28.58], [3.75, 0.13, 28.7], [1.86, 3.23, 28.63], [1.54, 5.3, 29.75], [3.85, 2.32, 29.64], [-2.03, 5.82, 29.58], [-0.13, 2.13, 28.69], [6.58, 1.39, 30.83], [-0.95, 5.73, 43.62], [5.37, 3.52, 43.72], [4.12, 1.36, 43.72], [0.94, 4.63, 41.41], [3.47, 0.25, 41.45], [-1.58, 4.63, 41.45], [-0.95, 5.73, 39.17], [5.37, 3.53, 39.17], [4.11, 1.35, 39.17], [0.94, 4.63, 36.91], [3.47, 0.25, 36.87], [-1.59, 4.64, 36.87], [-0.95, 5.73, 34.62], [5.36, 3.54, 34.55], [4.1, 1.35, 34.56], [0.97, 4.64, 32.42], [3.44, 0.22, 32.25], [-1.57, 4.7, 32.17], [2.85, 3.54, 43.62], [1.57, 1.33, 43.72], [4.12, 5.74, 43.72], [4.74, 2.44, 41.41], [3.47, 4.63, 41.45], [2.21, 2.44, 41.45], [2.84, 3.54, 39.17], [1.58, 1.34, 39.17], [4.11, 5.74, 39.17], [4.74, 2.44, 36.89], [3.48, 4.63, 36.87], [2.21, 2.44, 36.87], [2.84, 3.53, 34.62], [1.58, 1.33, 34.55], [4.12, 5.73, 34.54], [4.77, 2.4, 32.36], [3.47, 4.56, 32.2], [2.26, 2.47, 32.22], [6.64, 1.34, 43.62], [1.57, 5.71, 43.72], [0.32, 3.55, 43.72], [0.94, 0.25, 41.41], [-0.32, 2.44, 41.45], [6.01, 0.25, 41.45], [6.64, 1.34, 39.17], [1.58, 5.72, 39.17], [0.31, 3.54, 39.17], [0.94, 0.25, 36.89], [-0.32, 2.44, 36.9], [6.01, 0.26, 36.9], [6.64, 1.35, 34.64], [1.56, 5.7, 34.66], [0.32, 3.56, 34.67], [0.9, 0.27, 32.34], [-0.27, 2.55, 32.52], [5.96, 0.14, 32.51]], "largest_force_eV_per_A": 0.028}, "notes_on_the_results": {"known_limit": "Against measurements of liquid metals on crystals with a gap, this method's works of separation did worse than predicting no change. They are those of ideal, clean faces, and can be many times the measured ones, above all on diamond, SiC and nitrides. ", "warnings": ["ZnS's bare levels, and so the dipole, are those of its partly filled plane, and may be far from a real surface's. So may the line-up, where the crystals hardly bond.", "The joined cell has rearranged, moving an atom of S in ZnS by 1.6 Å, and another search could end elsewhere.", "Alone, the slab of ZnS has rearranged, moving an atom of S by 2.3 Å. Its bare levels are that slab's, and the work is measured against it."]}, "run_times": ["structure search with the learned potential PET-MAD and D3 (118 atoms): 289 s on 16 vCPUs (AMD EPYC).", "r²SCAN+rVV10 potentials and edges of a bulk crystal in our DFT code (8 atoms): 7 s on 16 vCPUs (AMD EPYC).", "HSE06 band edges of a bulk crystal in our DFT code (8 atoms): 20 s on 16 vCPUs (Intel Xeon).", "r²SCAN+rVV10 relaxation of a slab in our DFT code, 5 runs (54 to 118 atoms): 78 to 664 s each on 16 vCPUs (AMD EPYC, Intel Xeon).", "r²SCAN+rVV10 single point of a slab in our DFT code, 2 runs (118 atoms): 277 to 289 s each on 60 vCPUs (Intel Xeon).", "r²SCAN+rVV10 single point of a slab in our DFT code, 3 runs (54 to 64 atoms): 92 to 154 s each on 16 vCPUs (Intel Xeon)."]}